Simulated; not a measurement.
{"formula": "Zr4Pt2O", "space_group": "Fd-3m", "property": "orbital make-up of the electronic states", "method": {"name": "r²SCAN, with Löwdin's projections of the states", "program": "our DFT code", "known_error": "In our tests on 61 crystals, our DFT code and VASP agreed within 0.05 eV on a centre and 1 point on a share nine times in ten, but another choice of orbitals often changes a share by 10 to 60% of itself, and typically moves a centre by 0.1 eV, or by 0.3 for an early metal's d and 0.7 for a metal's p."}, "notes": ["Our DFT code projects the states on free atoms' orbitals, made orthogonal by Löwdin's method, and our own script averages over energy, so counts and shares are approximate.", "A shell's centre is the mean energy of the middle 80% of its filled states, over all its element's atoms, and its marks are the means around their 10% and 90% points. Its count includes its share of the bonds, so a formally empty shell has one too.", "What a shell has below the lowest energy that is counted, as in the 2s bands of N, O and F, is left out, so its count can be short.", "Energies are from the Fermi level, and states are counted down to −12 eV. A shell may have gaps between its marks, so its centre is a mean and needn't be a level. Weight in a distant band can pull a mark far out, and the centre too.", "Densities of states are of both spins, and are converged to about 5%, except beside narrow peaks and in dips. Those at the Fermi level are averaged over about 0.1 eV, so beside a steep edge they take in its tail.", "The rest of the states lies in shells that aren't named, such as most elements' outer s, or in no orbital, as between the atoms. Most metals' empty p shells aren't projected on, so their neighbours' counts and shares take in part of that weight.", "These states are calculated without spin–orbit coupling, which would split Pt 5d."], "structure": {"origin_choice": 2, "cell": {"a": 12.53}, "sites": [["Zr", "16c", 0, 0, 0], ["Zr", "48f", 0.4393, 0.125, 0.125], ["Pt", "32e", 0.221, 0.221, 0.221], ["O", "16d", 0.5, 0.5, 0.5]], "relaxed_in": "r²SCAN", "starting_structure": "a guess, made by putting other elements into another crystal's structure, and relaxing or resizing it with learned potentials"}, "values": {"filled_shells": {"Zr 4d": {"electrons_per_atom": 2.9, "centre_eV": -2.77, "lower_mark_eV": -6.2, "upper_mark_eV": -0.5}, "Pt 5d": {"electrons_per_atom": 8.8, "centre_eV": -4.31, "lower_mark_eV": -5.2, "upper_mark_eV": -3.0}, "O 2p": {"electrons_per_atom": 4.9, "centre_eV": -7.11, "lower_mark_eV": -7.8, "upper_mark_eV": -5.6}}, "states_at_the_fermi_level_per_eV_per_atom": 0.81, "mean_states_per_eV_per_atom_in_ranges_from_the_fermi_level": {"−1.5 to 0 eV": 0.6, "−0.3 to 0 eV": 0.44, "0 to 0.3 eV": 1.11, "0 to 1.5 eV": 0.8}, "shares_at_the_fermi_level_percent": {"Zr 4d": 77, "Pt 5d": 12, "O 2p": 1, "the rest": 10}, "states_at_the_fermi_level_per_eV_per_atom_of_its_element": {"Zr 4d": 1.1, "Pt 5d": 0.33, "O 2p": 0.068}}, "ground_state": {"method": "r²SCAN", "program": "our DFT code", "energy_above_hull_meV_per_atom": 12, "magnetic_order": "none"}, "notes_on_the_results": {"notes": ["Within 1.5 eV of the Fermi level the density of states, per eV and atom and averaged over about 0.1 eV, is highest (1.19) at +0.45 eV. It stays above half of that from −0.08 to +0.72 eV. Within 1.5 eV of the Fermi level it is lowest (0.20) at −0.30 eV."]}, "run_times": {"this_property": ["Our DFT code, r²SCAN single point with density of states (28 atoms, 5×5×5 k-mesh, 9×9×9 k-mesh for the density of states): 43 s on 16 vCPUs (Intel Xeon)."]}}